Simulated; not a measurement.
{"material": "C2/c Ta₂O₅(100) on R-3m RbYS₂(10-14)", "family": "junctions of semiconductors and insulators", "design": {"substrate": "RbYS2", "film": "Ta2O5", "fit": 1}, "method": "One abrupt interface between two stoichiometric slabs in vacuum, at 0 K, with the film strained to the substrate. Indices are on the axes of each space group's standard setting. Each crystal was relaxed beforehand in r²SCAN+rVV10 in VASP. The learned potential PET-MAD ranked its faces and endings, and with D3 chose the arrangement, and but for magnetic metals and some other magnets set the film's thinning and inner displacements and each slab's far face, which DFT holds as they are. r²SCAN+rVV10 in our DFT code (PAW, 480 eV, dipole correction) relaxed up to 6 Å on each side of the interface, and the same atoms of each slab alone, for up to three pairs of endings. The values are those of the pair with the highest work of separation less the cost of its two cuts, which is the potential's less what the bare slabs gain in DFT. Band edges are those of the unstrained bulk crystals in HSE06, plus any spin–orbit shift from r²SCAN in VASP, lined up by the atoms' potentials in each slab's middle, and followed to the interface along any field there.", "check_against_measurements": {"summary": "The valence offsets were compared with published measurements on 103 pairs, whatever face was measured, and the conduction offsets on 40, many of them derived from measured gaps. They were 0.91 and 0.93 eV off (root mean square). Half of the valence offsets were within 0.38 eV, but 19 missed by over 1 eV, and the worst by 3.9 eV. Sorted afterwards, those with a face that is said to be made neutral by a partly filled plane, or with a warning of a field, did no better than predicting no change, and those with a gap of over 6 eV were about 1.2 eV off. The work and the dipole are unchecked. About a fifth of the library was added after this comparison: most of its magnets, ordered alloys and semimetals, every crystal of over 24 atoms, and those with Pr, Nd or a noble gas.", "properties": {"valence offset": {"bar": "missed, with a mean error in a change of 0.92 eV, against a bar of 0.35 and 1.76 for predicting no change", "least_change_taken_as_resolved": "0.95 eV"}, "conduction offset": {"bar": "missed, with a mean error in a change of 0.70 eV, against a bar of 0.35 and 1.42 for predicting no change", "least_change_taken_as_resolved": "0.95 eV"}}}, "known_limit": "Our DFT code often warns that a k-mesh, which is shifted off Γ, lacks the crystal's symmetry. For 107 bulk crystals with that warning, the HSE06 gaps were within 0.1 eV of VASP's. Its effect on the slabs is untested.", "warnings": ["This is the B form of Ta₂O₅, which is made under pressure, and not the form of usual films.", "Nothing tests how far the two crystals would react in time, or whether this interface could be grown. Other faces, endings or oxygen contents can give very different values."], "caution": "Some of these results are doubtful; see the notes after them.", "substrate": {"formula": "RbYS2", "space_group": "R-3m", "lattice_lengths_A": [4.047, 4.047, 22.85], "face": "(10-14)", "cells_in_the_ending": 1, "outer_planes_before_relaxing": "RbYS, S at 0.4 Å, RbYS at 3.1 Å", "on_the_relaxed_bare_face": "each element's outermost atom lies at a depth of 0.0 Å for Rb, 0.1 Å for S and 0.5 Å for Y", "hse06_gap_eV": 3.22, "r2scan_rvv10_gap_without_spin_orbit_coupling_eV": 2.65, "spin_orbit_coupling_included": true, "bare_ionisation_energy_eV": 5.21, "bare_electron_affinity_eV": 1.99}, "film": {"formula": "Ta2O5", "space_group": "C2/c", "lattice_lengths_A": [12.798, 4.838, 5.511], "face": "(100)", "cells_in_the_ending": 1, "outer_planes_before_relaxing": "O₂, Ta₂ at 0.8 Å, O₂ at 1.2 Å, O₂ at 2.5 Å", "on_the_relaxed_bare_face": "each element's outermost atom lies at a depth of 0.0 Å for O and 0.8 Å for Ta", "note": "The lattice lengths are the unstrained crystal's, and the bare levels the strained film's.", "hse06_gap_eV": 4.69, "r2scan_rvv10_gap_without_spin_orbit_coupling_eV": 3.68, "spin_orbit_coupling_included": true, "bare_ionisation_energy_eV": 8.82, "bare_electron_affinity_eV": 4.13}, "fit": "4 cells of Ta₂O₅(100) on 3 of RbYS₂(10-14), with [010] along [3-2-1-1], in 108.5 Å² and 252 atoms; the film is strained by +1.6% and +0.2% in the plane and −0.5% along its normal", "values": {"valence_offset_eV": -2.6, "conduction_offset_eV": -1.14, "work_of_separation_J_per_m2": 0.67, "shortest_distance_across_A": 2.37, "interface_dipole_eV": 1.01, "alignment": "staggered (type II), with the lower conduction edge in Ta₂O₅ and the higher valence edge in RbYS₂"}, "standard_errors": {}, "definitions": {"valence_offset_eV": "The film's valence edge less the substrate's.", "conduction_offset_eV": "The film's conduction edge less the substrate's.", "work_of_separation_J_per_m2": "The energy to part the interface into two relaxed slabs, with the film still strained.", "shortest_distance_across_A": "The shortest distance between an atom of the substrate and one of the film.", "interface_dipole_eV": "How far joining raises the film's levels against the substrate's, from where a common vacuum level puts them."}, "search": ["the learned potential PET-MAD, with D3's dispersion, relaxed 32 placings, and has a work of separation of 0.73 J/m² for this one", "RbYS₂ ends, before relaxing and in one cell of its face, in RbYS, S at 0.4 Å, RbYS at 3.1 Å", "Ta₂O₅ ends, before relaxing and in one cell of its face, in O₂, Ta₂ at 0.8 Å, O₂ at 1.2 Å, O₂ at 2.5 Å"], "other_endings": [], "bonding": "shortest distance across 2.37 Å (O–Y, the film's atom first); contacts within 1.17 times their covalent radii and 0.7 Å of both atoms' shortest: O–Y 3.7 per nm² at 2.37–2.78 Å, Ta–S 1.8 per nm² at 2.52–2.56 Å, O–Rb 4.6 per nm² at 2.76–3.19 Å, Ta–Rb 0.9 per nm² at 3.42 Å", "structure": {"cell_A": [[4.047, 8.936, 0.0], [-8.095, 8.936, 0.0], [0.0, 0.0, 51.2]], "symbols": "S Rb Y S S Rb Y S S Rb Y S S Rb Y S S Rb Y S S Rb Y S S Rb Y S S Rb Y S S Rb Y S S Rb Y S S Rb Y S S Rb Y S S Rb Y S S Rb Y S S Rb Y S S Rb Y S S Rb Y S S Rb Y S S Rb Y S S Rb Y S S Rb Y S O O Ta Ta O O O O O O Ta Ta O O O O Ta Ta O O O O O O Ta Ta O O O O Ta Ta O O O O O O Ta Ta O O O O Ta Ta O O O O O O Ta Ta O O O O Ta Ta O O O O O O Ta Ta O O O O Ta Ta O O O O O O Ta Ta O O O O Ta Ta O O O O O O Ta Ta O O O O Ta Ta O O O O O O Ta Ta O O O O Ta Ta O O O O O O Ta Ta O O O O Ta Ta O O O O O O Ta Ta O O O O Ta Ta O O O O O O Ta Ta O O O O Ta Ta O O O O O O Ta Ta O O", "substrate_atoms": 84, "positions_from_the_learned_potential_A": [[-2.02, 9.47, 6.56], [-4.04, 6.79, 6.52], [-0.0, 11.19, 7.0], [-2.02, 13.1, 6.99], [0.0, 11.29, 9.64], [-6.07, 8.66, 9.74], [-2.02, 13.2, 9.74], [-4.05, 6.1, 9.96], [-2.02, 13.14, 12.52], [-0.0, 10.54, 12.75], [-4.05, 6.07, 12.75], [-6.07, 7.94, 12.97], [-4.05, 6.04, 15.51], [-2.02, 12.37, 15.74], [-6.07, 7.9, 15.74], [-0.0, 9.77, 15.96], [-6.07, 7.87, 18.5], [-4.05, 5.27, 18.72], [-0.0, 9.74, 18.72], [-2.02, 11.61, 18.95], [0.02, 9.7, 21.46], [-6.09, 7.09, 21.89], [-2.03, 11.59, 21.75], [-4.06, 4.52, 21.89], [-1.91, 11.56, 24.39], [-4.15, 8.94, 24.86], [-4.08, 13.14, 24.98], [-2.28, 15.14, 25.2], [-6.07, 9.47, 6.56], [-4.04, 15.72, 6.52], [-4.05, 11.19, 7.0], [-6.07, 13.1, 6.99], [-4.05, 11.29, 9.64], [2.03, 8.66, 9.74], [-6.07, 13.2, 9.74], [-4.05, 15.04, 9.96], [-6.07, 13.14, 12.52], [-4.05, 10.54, 12.75], [-4.05, 15.01, 12.75], [2.02, 7.94, 12.97], [-4.05, 14.97, 15.51], [-6.07, 12.37, 15.74], [2.02, 7.9, 15.74], [-4.05, 9.77, 15.96], [2.02, 7.87, 18.5], [-4.05, 14.21, 18.72], [-4.05, 9.74, 18.72], [-6.07, 11.61, 18.95], [-4.04, 9.67, 21.47], [2.03, 7.08, 21.81], [-6.05, 11.56, 21.75], [-4.07, 13.42, 22.06], [-6.17, 11.43, 24.44], [3.87, 8.91, 24.7], [-0.02, 4.51, 24.63], [2.04, 6.25, 25.07], [2.03, 9.47, 6.56], [0.01, 6.79, 6.52], [-0.0, 2.26, 7.0], [-2.02, 4.17, 6.99], [0.0, 2.36, 9.64], [-2.02, 8.66, 9.74], [-2.02, 4.26, 9.74], [-0.0, 6.1, 9.96], [-2.02, 4.2, 12.52], [-0.0, 1.6, 12.75], [-0.0, 6.07, 12.75], [-2.02, 7.94, 12.97], [-0.0, 6.04, 15.51], [-2.02, 3.44, 15.74], [-2.02, 7.9, 15.74], [-0.0, 0.84, 15.96], [-2.02, 7.87, 18.5], [-0.0, 5.27, 18.72], [-0.0, 0.8, 18.72], [-2.02, 2.67, 18.95], [-0.01, 0.74, 21.46], [-2.01, 7.09, 21.6], [-2.02, 2.66, 21.72], [0.04, 4.5, 21.86], [-2.0, 2.66, 24.43], [-0.0, 9.0, 24.72], [-3.93, 4.53, 24.69], [-2.02, 6.33, 24.57], [-5.01, 12.94, 44.63], [-4.59, 7.17, 44.68], [-3.25, 13.26, 43.88], [-3.66, 5.66, 43.88], [-1.38, 13.79, 43.88], [-3.82, 15.09, 43.93], [-3.5, 6.2, 42.07], [-3.54, 12.77, 42.08], [-1.84, 14.4, 40.73], [0.47, 12.78, 40.73], [-4.12, 5.72, 40.34], [-3.6, 13.53, 40.34], [-7.13, 8.02, 39.55], [-2.3, 12.01, 39.54], [-4.35, 4.87, 38.43], [-3.1, 14.29, 38.44], [-3.32, 16.1, 37.65], [-1.81, 12.76, 37.63], [-5.59, 7.43, 37.26], [-0.8, 11.28, 37.25], [-1.9, 13.56, 35.91], [-3.95, 15.62, 35.91], [-4.3, 12.81, 34.55], [-4.04, 6.72, 34.56], [-2.53, 13.08, 34.16], [-3.03, 5.24, 34.17], [-0.49, 13.13, 33.38], [-2.74, 14.88, 33.37], [-2.75, 12.2, 32.25], [-2.51, 5.99, 32.26], [-0.73, 12.3, 31.47], [-2.26, 15.67, 31.39], [-4.02, 14.79, 31.06], [-1.27, 14.14, 31.07], [-6.37, 7.41, 29.63], [-1.22, 11.84, 29.64], [-3.56, 4.26, 27.11], [-1.87, 14.13, 28.17], [-2.48, 15.91, 27.71], [-1.24, 12.37, 27.84], [-4.74, 7.47, 27.27], [-5.25, 13.03, 27.0], [-7.04, 8.47, 44.63], [-2.57, 11.63, 44.68], [-5.27, 8.79, 43.88], [-1.64, 10.13, 43.88], [-3.4, 9.32, 43.88], [-5.85, 10.63, 43.93], [-1.47, 10.67, 42.07], [-5.57, 8.3, 42.08], [-3.86, 9.94, 40.73], [-1.56, 8.32, 40.73], [-2.09, 10.19, 40.34], [-5.63, 9.06, 40.34], [-5.11, 12.49, 39.55], [-4.32, 7.54, 39.54], [-2.32, 9.34, 38.43], [-5.13, 9.82, 38.44], [-5.34, 11.63, 37.65], [-3.83, 8.29, 37.63], [-3.57, 11.89, 37.26], [-2.82, 6.81, 37.25], [-3.93, 9.09, 35.91], [-5.97, 11.15, 35.91], [-6.33, 8.35, 34.55], [-2.01, 11.19, 34.56], [-4.55, 8.61, 34.16], [-1.0, 9.71, 34.17], [-2.52, 8.67, 33.38], [-4.77, 10.42, 33.37], [-4.79, 7.76, 32.26], [-0.53, 10.46, 32.26], [-2.71, 7.82, 31.57], [-4.25, 11.17, 31.52], [-6.01, 10.28, 31.05], [-3.25, 9.7, 31.06], [-4.29, 12.03, 29.79], [-3.51, 7.31, 29.91], [-1.46, 8.86, 28.29], [-4.06, 9.77, 27.89], [-4.78, 11.49, 28.08], [-3.16, 8.0, 28.23], [-2.93, 11.96, 27.15], [-7.25, 8.76, 27.24], [0.05, 10.71, 44.63], [0.47, 4.93, 44.68], [1.81, 11.02, 43.88], [1.4, 3.43, 43.88], [-0.37, 2.62, 43.88], [-2.81, 3.92, 43.93], [1.56, 3.97, 42.07], [1.52, 10.53, 42.08], [-0.83, 3.23, 40.73], [-6.62, 10.55, 40.73], [0.94, 3.48, 40.34], [1.46, 11.29, 40.34], [-2.07, 5.79, 39.55], [2.76, 9.77, 39.54], [0.71, 2.64, 38.43], [-2.09, 3.12, 38.44], [-2.31, 4.93, 37.65], [-0.8, 1.59, 37.63], [-0.54, 5.19, 37.26], [-7.88, 9.05, 37.25], [-0.89, 2.39, 35.91], [-2.94, 4.45, 35.91], [0.76, 10.58, 34.55], [1.02, 4.49, 34.56], [-1.52, 1.91, 34.16], [-6.06, 11.94, 34.17], [0.52, 1.96, 33.38], [-1.73, 3.71, 33.37], [2.31, 9.97, 32.28], [-5.59, 12.7, 32.22], [0.34, 1.12, 31.54], [-1.23, 4.46, 31.45], [-3.0, 3.58, 31.11], [-0.23, 2.97, 31.06], [-1.4, 5.11, 29.66], [-0.38, 0.53, 29.84], [-6.61, 11.09, 28.21], [-1.23, 2.84, 28.14], [-1.7, 4.68, 27.83], [-0.23, 1.18, 28.12], [-0.05, 4.87, 26.93], [-0.22, 10.74, 27.17], [-1.98, 6.24, 44.63], [2.49, 9.4, 44.68], [-0.21, 6.56, 43.88], [3.42, 7.9, 43.88], [1.66, 7.09, 43.88], [-0.79, 8.39, 43.93], [3.58, 8.44, 42.07], [-0.51, 6.06, 42.08], [1.2, 7.7, 40.73], [-4.59, 15.02, 40.73], [2.96, 7.95, 40.34], [-0.57, 6.82, 40.34], [-0.05, 10.26, 39.55], [0.74, 5.31, 39.54], [2.74, 7.1, 38.43], [-0.07, 7.59, 38.44], [-0.28, 9.39, 37.65], [1.23, 6.06, 37.63], [1.49, 9.66, 37.26], [-5.86, 13.52, 37.25], [1.13, 6.86, 35.91], [-0.91, 8.92, 35.91], [-1.27, 6.11, 34.55], [3.04, 8.95, 34.56], [0.5, 6.37, 34.16], [-4.04, 16.41, 34.17], [2.54, 6.43, 33.38], [0.29, 8.18, 33.37], [0.28, 5.51, 32.2], [-3.52, 17.17, 32.25], [2.28, 5.56, 31.32], [0.81, 8.93, 31.55], [-0.96, 8.07, 31.07], [1.77, 7.45, 31.06], [0.82, 9.81, 29.84], [1.79, 5.21, 29.5], [-4.47, 15.45, 27.81], [0.79, 7.35, 27.85], [0.43, 9.25, 28.12], [1.92, 5.83, 27.6], [2.22, 9.41, 27.28], [-2.24, 6.53, 27.56]], "relaxed_positions_A": [[-2.02, 9.47, 6.56], [-4.04, 6.79, 6.52], [-0.0, 11.19, 7.0], [-2.02, 13.1, 6.99], [0.0, 11.29, 9.64], [-6.07, 8.66, 9.74], [-2.02, 13.2, 9.74], [-4.05, 6.1, 9.96], [-2.02, 13.14, 12.52], [0.0, 10.54, 12.75], [-4.05, 6.07, 12.75], [-6.07, 7.94, 12.97], [-4.05, 6.04, 15.51], [-2.02, 12.37, 15.74], [-6.07, 7.9, 15.74], [0.0, 9.77, 15.96], [-6.07, 7.87, 18.5], [-4.05, 5.27, 18.72], [0.0, 9.74, 18.72], [-2.02, 11.61, 18.95], [0.02, 9.71, 21.49], [-6.1, 7.11, 21.83], [-2.03, 11.59, 21.72], [-4.06, 4.53, 21.91], [-1.91, 11.57, 24.41], [-4.14, 8.94, 24.82], [-4.09, 13.13, 24.92], [-2.3, 15.15, 25.21], [-6.07, 9.47, 6.56], [-4.04, 15.72, 6.52], [-4.05, 11.19, 7.0], [-6.07, 13.1, 6.99], [-4.05, 11.29, 9.64], [2.03, 8.66, 9.74], [-6.07, 13.2, 9.74], [-4.05, 15.04, 9.96], [-6.07, 13.14, 12.52], [-4.05, 10.54, 12.75], [-4.05, 15.01, 12.75], [2.02, 7.94, 12.97], [-4.05, 14.97, 15.51], [-6.07, 12.37, 15.74], [2.02, 7.9, 15.74], [-4.05, 9.77, 15.96], [2.02, 7.87, 18.5], [-4.05, 14.21, 18.72], [-4.05, 9.74, 18.72], [-6.07, 11.61, 18.95], [-4.04, 9.69, 21.5], [2.03, 7.1, 21.75], [-6.05, 11.55, 21.72], [-4.07, 13.42, 22.09], [-6.17, 11.43, 24.47], [3.87, 8.92, 24.66], [-0.02, 4.51, 24.59], [2.03, 6.27, 25.08], [2.03, 9.47, 6.56], [0.01, 6.79, 6.52], [-0.0, 2.26, 7.0], [-2.02, 4.17, 6.99], [0.0, 2.36, 9.64], [-2.02, 8.66, 9.74], [-2.02, 4.26, 9.74], [-0.0, 6.1, 9.96], [-2.02, 4.2, 12.52], [0.0, 1.6, 12.75], [0.0, 6.07, 12.75], [-2.02, 7.94, 12.97], [0.0, 6.04, 15.51], [-2.02, 3.44, 15.74], [-2.02, 7.9, 15.74], [0.0, 0.84, 15.96], [-2.02, 7.87, 18.5], [0.0, 5.27, 18.72], [0.0, 0.8, 18.72], [-2.02, 2.67, 18.95], [-0.02, 0.76, 21.48], [-2.01, 7.11, 21.6], [-2.02, 2.65, 21.69], [0.05, 4.5, 21.87], [-1.99, 2.67, 24.47], [-0.0, 9.02, 24.7], [-3.93, 4.52, 24.64], [-2.02, 6.33, 24.62], [-5.01, 12.93, 44.61], [-4.59, 7.16, 44.67], [-3.25, 13.25, 43.87], [-3.66, 5.65, 43.86], [-1.38, 13.78, 43.86], [-3.82, 15.08, 43.91], [-3.5, 6.19, 42.06], [-3.54, 12.76, 42.06], [-1.84, 14.39, 40.72], [0.47, 12.77, 40.72], [-4.12, 5.71, 40.32], [-3.6, 13.52, 40.32], [-7.13, 8.01, 39.54], [-2.3, 12.0, 39.53], [-4.34, 4.86, 38.41], [-3.1, 14.28, 38.43], [-3.32, 16.09, 37.63], [-1.81, 12.75, 37.62], [-5.59, 7.42, 37.24], [-0.8, 11.27, 37.24], [-1.9, 13.55, 35.89], [-3.95, 15.61, 35.89], [-4.3, 12.8, 34.54], [-4.04, 6.71, 34.55], [-2.53, 13.07, 34.15], [-3.03, 5.23, 34.16], [-0.49, 13.12, 33.37], [-2.74, 14.87, 33.36], [-2.75, 12.2, 32.24], [-2.52, 5.98, 32.26], [-0.75, 12.3, 31.44], [-2.28, 15.68, 31.35], [-4.04, 14.79, 31.04], [-1.28, 14.14, 31.07], [-6.36, 7.42, 29.62], [-1.22, 11.83, 29.62], [-3.56, 4.26, 27.11], [-1.88, 14.13, 28.18], [-2.49, 15.9, 27.66], [-1.24, 12.37, 27.82], [-4.74, 7.46, 27.26], [-5.26, 13.05, 27.0], [-7.04, 8.46, 44.61], [-2.57, 11.62, 44.67], [-5.27, 8.78, 43.87], [-1.64, 10.12, 43.86], [-3.4, 9.31, 43.86], [-5.85, 10.62, 43.91], [-1.47, 10.66, 42.06], [-5.57, 8.29, 42.06], [-3.86, 9.93, 40.72], [-1.56, 8.31, 40.72], [-2.09, 10.18, 40.32], [-5.62, 9.05, 40.32], [-5.11, 12.48, 39.54], [-4.32, 7.53, 39.53], [-2.32, 9.33, 38.41], [-5.13, 9.81, 38.43], [-5.34, 11.62, 37.63], [-3.83, 8.28, 37.62], [-3.57, 11.88, 37.24], [-2.82, 6.8, 37.24], [-3.93, 9.08, 35.89], [-5.97, 11.14, 35.89], [-6.32, 8.34, 34.54], [-2.01, 11.18, 34.55], [-4.55, 8.6, 34.15], [-1.0, 9.7, 34.16], [-2.51, 8.66, 33.37], [-4.77, 10.41, 33.36], [-4.79, 7.75, 32.26], [-0.54, 10.46, 32.26], [-2.74, 7.81, 31.55], [-4.27, 11.18, 31.5], [-6.02, 10.28, 31.05], [-3.27, 9.7, 31.05], [-4.31, 12.02, 29.78], [-3.52, 7.29, 29.89], [-1.47, 8.86, 28.31], [-4.07, 9.77, 27.9], [-4.78, 11.49, 28.05], [-3.16, 8.0, 28.22], [-2.95, 11.96, 27.16], [-7.25, 8.75, 27.22], [0.05, 10.7, 44.61], [0.47, 4.92, 44.67], [1.81, 11.02, 43.87], [1.4, 3.42, 43.86], [-0.36, 2.61, 43.86], [-2.81, 3.91, 43.91], [1.56, 3.96, 42.06], [1.52, 10.52, 42.06], [-0.83, 3.22, 40.72], [-6.62, 10.54, 40.72], [0.94, 3.47, 40.32], [1.46, 11.28, 40.32], [-2.07, 5.78, 39.54], [2.76, 9.76, 39.53], [0.72, 2.63, 38.41], [-2.09, 3.11, 38.43], [-2.3, 4.92, 37.63], [-0.8, 1.58, 37.62], [-0.53, 5.18, 37.24], [-7.88, 9.04, 37.24], [-0.89, 2.38, 35.89], [-2.94, 4.44, 35.89], [0.76, 10.57, 34.54], [1.02, 4.48, 34.55], [-1.52, 1.9, 34.15], [-6.06, 11.93, 34.16], [0.52, 1.95, 33.37], [-1.73, 3.7, 33.36], [2.31, 9.96, 32.27], [-5.6, 12.69, 32.22], [0.32, 1.11, 31.51], [-1.25, 4.46, 31.41], [-3.01, 3.59, 31.1], [-0.24, 2.96, 31.06], [-1.39, 5.08, 29.63], [-0.38, 0.51, 29.82], [-6.62, 11.08, 28.21], [-1.23, 2.83, 28.14], [-1.69, 4.67, 27.77], [-0.24, 1.17, 28.1], [-0.02, 4.86, 26.93], [-0.22, 10.75, 27.17], [-1.98, 6.23, 44.61], [2.49, 9.39, 44.67], [-0.21, 6.55, 43.87], [3.42, 7.89, 43.86], [1.66, 7.08, 43.86], [-0.79, 8.38, 43.91], [3.59, 8.43, 42.06], [-0.51, 6.05, 42.06], [1.2, 7.69, 40.72], [-4.59, 15.01, 40.72], [2.97, 7.94, 40.32], [-0.57, 6.81, 40.32], [-0.05, 10.25, 39.54], [0.74, 5.3, 39.53], [2.74, 7.09, 38.41], [-0.07, 7.58, 38.43], [-0.28, 9.38, 37.63], [1.23, 6.05, 37.62], [1.49, 9.65, 37.24], [-5.85, 13.51, 37.24], [1.13, 6.85, 35.89], [-0.91, 8.91, 35.89], [-1.26, 6.1, 34.54], [3.05, 8.94, 34.55], [0.51, 6.36, 34.15], [-4.04, 16.4, 34.16], [2.54, 6.42, 33.37], [0.29, 8.17, 33.36], [0.27, 5.5, 32.19], [-3.53, 17.16, 32.25], [2.26, 5.55, 31.29], [0.79, 8.93, 31.52], [-0.98, 8.06, 31.07], [1.75, 7.45, 31.05], [0.81, 9.81, 29.82], [1.77, 5.2, 29.51], [-4.48, 15.45, 27.82], [0.77, 7.34, 27.85], [0.42, 9.25, 28.09], [1.91, 5.84, 27.56], [2.22, 9.4, 27.27], [-2.23, 6.52, 27.58]], "largest_force_eV_per_A": 0.073}, "notes_on_the_results": {"warnings": ["The joined cell has rearranged, moving an atom of O in Ta₂O₅ by 1.3 Å, and another search could end elsewhere."]}, "run_times": ["structure search with the learned potential PET-MAD and D3 (252 atoms): 569 s on 16 vCPUs (AMD EPYC).", "r²SCAN+rVV10 potentials and edges of a bulk crystal in our DFT code, 2 runs (4 to 14 atoms): 6 to 9 s each on 16 vCPUs (Intel Xeon).", "HSE06 band edges of a bulk crystal in our DFT code, 2 runs (4 to 14 atoms): 7 to 10 s each on 16 vCPUs (AMD EPYC).", "r²SCAN+rVV10 relaxation of a slab in our DFT code, 3 runs (84 to 252 atoms): 48 to 930 s each on 16 vCPUs (AMD EPYC).", "r²SCAN+rVV10 single point of a slab in our DFT code (252 atoms): 250 s on 60 vCPUs (AMD EPYC).", "r²SCAN+rVV10 single point of a slab in our DFT code, 2 runs (84 to 168 atoms): 89 to 92 s each on 16 vCPUs (AMD EPYC, Intel Xeon)."]}